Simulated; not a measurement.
{"property": "nucleation of a metal on a surface: a small cluster, flat against heaped", "metal": "Cu", "atoms": 6, "substrate": "bare Si(100), with buckled dimers (p(2×2))", "series": ["Cu clusters on bare Si(100), with buckled dimers (p(2×2)), by the number of atoms", "Clusters of 6 atoms on bare Si(100), with buckled dimers (p(2×2)), by the metal", "Clusters of 6 Cu atoms, by the substrate"], "slab": "The slab was cut from the bulk crystal, with 7 atomic layers and an H-capped back. The lowest 2 layers and their H are held. Its cell has 72 atoms. The p(2×2) buckling stands in for the real face's closely related c(4×2).", "method": "Plane-wave PAW DFT, with a dipole correction, a 2×2 k-mesh shifted off Γ and 0.03 eV of Gaussian smearing, from which the energies are extrapolated to none. r²SCAN+rVV10 (cutoff 510 eV) chose the structures. PBEsol (510 eV) and rev-vdW-DF2 (510 eV) relaxed those again wherever they give a value, with no wider search. All are on r²SCAN+rVV10's lattice. HSE06+D3(BJ) (510 eV) gives single points on r²SCAN+rVV10's structures. In the DFT code each final energy had a search for lower electronic states with collinear spins, which doesn't try every magnetic order. There is no spin–orbit, zero-point or thermal term, and no vibrations were calculated. The free atom is in each method's lowest state, which needn't be the real atom's.", "search": "The learned potentials PET-MAD-S v1.6.0 and PET-OMat-S v1.0.0 (with D3) and a third one relaxed 578 random, grown and altered starts, some of them as deep as the lone adatom, and any that split or came within 4.3 Å of its periodic image was dropped. r²SCAN+rVV10 at 450 eV on a 1×1 k-mesh shifted off Γ began to relax 44 of their low structures, and went on with 7, of which 2 had the full settings. A potential also chose some of the relaxations' steps, but every structure here ends on DFT's own forces (at most 0.06 eV/Å, or 0.08 in the other relaxed methods). HSE06+D3(BJ)'s values for the lone adatom are from another structure, which another search had chosen, and which is 0.10 eV lower in that method. The lone adatom was relaxed from a structure that another search had found.", "definitions": "A cluster is heaped if an atom sits on top of others, or stands over 1.2 Å above one and clearly further from the slab, so an upright one counts. Any other is called flat, and can be tilted, puckered or even three-dimensional. Either may be a saddle. One under which a bond of the slab has parted counts apart, as reacted. Reactions, alloying and defects weren't searched for. But for their difference, the energies are of the lower of flat and heaped, and a positive binding is a gain.", "known_errors": "This method missed our own marks against measurements. In r²SCAN+rVV10, dimers' binding on metals had a median error of 47% (0.09 eV; always guessing the measured median gives 34%), too strong in 6 of 14, with the right sign in 10 of 11 changes over 0.1 eV. Lone atoms' binding, nearly all on metals, had a median error of 26% (0.53 eV; always guessing the measured median gives 15%), too strong in 21 of 26, with the right sign in 48 of 62 changes over 0.1 eV. Whether the flat cluster of six is the lower gave the observed wetting in 50 of 59 pairs, and wrongly said 'wets' in 9 and 'does not wet' in 0, while guessing that metals alone are wetted gets 50. No nitride, silica or passivated face was among these. A search of twice the effort from another seed, on 25 random pairs of this sort, ended over 0.1 eV lower for 8 of 129 structures and as much higher for 1 (by at most 1.2 eV, or 11% of that one's binding against free atoms). It found 6 forms that the first hadn't, and missed 3. With a denser mesh (and a metal one layer thicker) or a wider sheet, the binding per atom of 12 clusters of four against free atoms moved by at most 0.09 eV (2%). Heaped less flat moved by at most 0.11 eV (10% of its mean size), but for one case whose new search missed the lowest heap, by 2.0 eV.", "doubts": ["Some of these results are doubtful; see the notes after them."], "note": "Its heaped form reaches 2.8 Å deeper than the flat one, into the surface or a hollow of it, and so isn't a mound on top.", "energies_eV": {"heaped less flat, for the whole cluster (positive if flat is lower)": {"r²SCAN+rVV10": 0.36, "rev-vdW-DF2": 0.51, "HSE06+D3(BJ)": 0.46}, "binding per atom, against lone adatoms": {"r²SCAN+rVV10": 0.16, "PBEsol": -0.07, "rev-vdW-DF2": 0.29, "HSE06+D3(BJ)": 0.32}, "binding of the last atom, against a lone adatom": {"r²SCAN+rVV10": 0.33, "PBEsol": 0.55, "rev-vdW-DF2": 0.71}, "energy per atom over the bulk metal": {"r²SCAN+rVV10": 0.42, "PBEsol": 0.37, "rev-vdW-DF2": 0.36}, "binding per atom, against free atoms": {"r²SCAN+rVV10": 3.72, "PBEsol": 3.71, "rev-vdW-DF2": 3.24, "HSE06+D3(BJ)": 3.18}, "binding against two clusters, of 4 and 2 atoms": {"r²SCAN+rVV10": 0.38, "PBEsol": 1.26, "rev-vdW-DF2": 0.89, "HSE06+D3(BJ)": 0.12}, "binding against two clusters, of 3 and 3 atoms": {"r²SCAN+rVV10": 0.43, "PBEsol": 1.09, "rev-vdW-DF2": 0.75}}, "agreement_on_the_sign": {"heaped less flat, for the whole cluster (positive if flat is lower)": "all 3 methods agree", "binding per atom, against lone adatoms": "the methods disagree"}, "changes_of_form": ["In PBEsol the heaped cluster fell apart."], "structures_in_r²SCAN+rVV10": {"surface_cell_ang": [[10.87, 0.0], [0.0, 10.87]], "flat": {"shape": "planar", "raised_atoms": 0, "distances_between_neighbours_ang": [2.38, 2.38, 2.39, 2.39, 2.42, 2.42, 2.49, 2.5], "each_atom's_nearest_in_the_slab_ang": ["Si 2.30, Si 2.39, Si 2.54", "Si 2.48, Si 2.49", "Si 2.37, Si 2.37, Si 2.38", "Si 2.37, Si 2.37, Si 2.38", "Si 2.52, Si 2.52", "Si 2.30, Si 2.39, Si 2.53"], "heights_over_the_clean_slab's_highest_atom_but_H_ang": [0.71, 0.85, 0.64, 0.64, 0.55, 0.71], "largest_move_of_a_slab_atom_but_H_ang": 0.84, "bader_charge_e": -0.12, "atoms'_Hirshfeld_moments_muB": [0.0, 0.0, 0.0, 0.0, 0.0, 0.0], "moment_of_the_cell_muB": 0.0, "highest_filled_and_lowest_empty_level_on_the_mesh_from_the_vacuum_eV": [-4.89, -4.67], "binding_within_the_cluster_lifted_off_and_frozen_eV": 10.29, "binding_of_that_frozen_cluster_to_the_slab_eV": 12.01, "distance_to_its_periodic_image_ang": 6.3, "atoms_from_its_middle_ang": ["Cu -2.81 -1.05 0.03", "Cu -0.49 -0.49 0.17", "Cu 0.09 1.85 -0.04", "Cu 1.85 0.09 -0.04", "Cu 2.40 2.40 -0.13", "Cu -1.05 -2.81 0.03"], "nearest_slab_atoms_ang": ["Si -1.13 -5.01 -0.66", "Si -5.01 -1.13 -0.65", "Si 0.60 4.03 -0.84", "Si -2.00 1.15 -0.93", "Si 4.03 0.60 -0.84", "Si 1.16 -2.00 -0.93", "Si 2.41 -0.41 -2.31", "Si -0.42 2.41 -2.31", "Si -0.40 -3.26 -2.23", "Si -3.26 -0.40 -2.23", "Si 5.10 2.25 -2.12", "Si 2.25 5.11 -2.12"]}, "heaped": {"shape": "three-dimensional", "raised_atoms": 1, "distances_between_neighbours_ang": [2.44, 2.44, 2.45, 2.45, 2.5, 2.5, 3.28], "each_atom's_nearest_in_the_slab_ang": ["Si 2.31, Si 2.35, Si 2.47", "Si 2.31, Si 2.35, Si 2.47", "Si 2.36, Si 2.36, Si 2.38, Si 2.39, Si 2.44, Si 2.45", "Si 2.42, Si 2.48", "Si 2.32, Si 2.39, Si 2.46", "Si 2.32, Si 2.39, Si 2.46"], "heights_over_the_clean_slab's_highest_atom_but_H_ang": [0.69, 0.69, -2.24, 0.81, 0.63, 0.63], "largest_move_of_a_slab_atom_but_H_ang": 0.87, "bader_charge_e": -0.35, "atoms'_Hirshfeld_moments_muB": [0.0, 0.0, 0.0, 0.0, 0.0, 0.0], "moment_of_the_cell_muB": 0.0, "highest_filled_and_lowest_empty_level_on_the_mesh_from_the_vacuum_eV": [-5.02, -4.83], "binding_within_the_cluster_lifted_off_and_frozen_eV": 8.95, "binding_of_that_frozen_cluster_to_the_slab_eV": 12.99, "distance_to_its_periodic_image_ang": 6.3, "atoms_from_its_middle_ang": ["Cu -2.23 -0.76 0.49", "Cu 0.76 2.23 0.49", "Cu -0.72 0.72 -2.44", "Cu 0.14 -0.14 0.61", "Cu 2.50 0.44 0.42", "Cu -0.44 -2.50 0.42"], "nearest_slab_atoms_ang": ["Si 1.04 4.43 -0.14", "Si -4.43 -1.04 -0.14", "Si -0.68 -4.68 -0.34", "Si 4.68 0.68 -0.34", "Si 0.24 2.76 -1.74", "Si -2.76 -0.24 -1.74", "Si -1.45 1.45 -0.30", "Si 0.22 -3.00 -1.82", "Si 3.00 -0.22 -1.82", "Si 0.20 -0.20 -4.45", "Si -1.22 -1.60 -3.02", "Si 1.60 1.22 -3.02", "Si 1.72 -1.72 -0.46", "Si -2.55 2.55 -4.47", "Si -3.93 1.20 -3.15", "Si -1.20 3.93 -3.15"]}}, "states_in_HSE06+D3(BJ)": {"flat": {"moment_of_the_cell_muB": 0.0, "highest_filled_and_lowest_empty_level_on_the_mesh_from_the_vacuum_eV": [-4.85, -4.46]}, "heaped": {"moment_of_the_cell_muB": 0.0, "highest_filled_and_lowest_empty_level_on_the_mesh_from_the_vacuum_eV": [-5.07, -4.67]}, "clean slab": {"band_edges_from_the_vacuum_on_a_2x2_mesh_through_Gamma_eV": [-5.52, -4.79]}, "D3's_part_of_heaped_less_flat_which_can_jump_with_coordination_eV": -0.2}, "lone_adatom": {"binding_against_the_free_atom_eV": {"r²SCAN+rVV10": 3.56, "PBEsol": 3.77, "rev-vdW-DF2": 2.95, "HSE06+D3(BJ)": 2.86}, "in_r²SCAN+rVV10": {"each_atom's_nearest_in_the_slab_ang": ["Si 2.32, Si 2.32, Si 2.32, Si 2.36, Si 2.36, Si 2.37"], "heights_over_the_clean_slab's_highest_atom_but_H_ang": [-2.16], "largest_move_of_a_slab_atom_but_H_ang": 0.94, "bader_charge_e": -0.3, "atoms'_Hirshfeld_moments_muB": [0.0], "moment_of_the_cell_muB": 0.0, "work_function_eV": 4.86}}, "free_atom's_unpaired_electrons": {"r²SCAN+rVV10": 1.0, "PBEsol": 1.0, "rev-vdW-DF2": 1.0, "HSE06+D3(BJ)": 1.0}, "bulk_metal_cohesive_energy_eV": {"r²SCAN+rVV10": 4.14, "PBEsol": 4.08, "rev-vdW-DF2": 3.6}, "clean_slab_in_r²SCAN+rVV10": {"band_edges_from_the_vacuum_on_a_2x2_mesh_through_Gamma_eV": [-5.36, -4.98]}, "other_runs": "Those of the lone adatom, the clean slab and the other references are in this pair's record of two atoms, and each smaller cluster's in its own.", "notes_on_the_results": {"doubts": ["Under the lone adatom, a slab atom over 4.5 Å away moved by 0.8 Å, so its energy may include a change of the surface itself.", "The lone adatom lies 2.2 Å below the slab's highest atom but H, and so in the surface or a hollow of it.", "An atom of the heaped cluster of 5 lies 2.0 Å below the slab's highest atom but H, and so in the surface or a hollow of it.", "An atom of the heaped cluster lies 2.2 Å below the slab's highest atom but H, and so in the surface or a hollow of it.", "In r²SCAN+rVV10 the lone adatom has sunk into the surface, while 6 of the 6 atoms of the cluster that the energies use lie over 1.5 Å higher. So its bindings against lone adatoms include the cost of bringing those up, and don't say how atoms bind when they meet on top of the surface.", "The lone adatom is only metastable. A separate search found one that stretches or opens a bond of the surface, and is more strongly bound by 0.15 eV in PBEsol (4% of its binding) and 0.18 eV in r²SCAN+rVV10 (5% of its binding).", "With 5 Cu a reacted structure lies lower in r²SCAN+rVV10, so the intact ones that the energies use are only metastable.", "The program questioned the state or energy of the lone adatom in HSE06+D3(BJ) (dispersion_reference_change) and the clean slab in HSE06+D3(BJ) (dispersion_reference_change)."]}, "run_times": ["relaxations with a learned potential, and not DFT, 5 runs (78 atoms): 1 to 26 s each on one shared H100.", "search for a cluster's structures on the learned potential PET-MAD-S v1.6.0 (78 atoms): 738 s on 8 vCPUs (AMD EPYC).", "search for a cluster's structures on the learned potential PET-OMat-S v1.0.0 (78 atoms): 500 s on 8 vCPUs (AMD EPYC).", "r²SCAN+rVV10 points of a first look at a cluster, in the DFT code, 13 runs (78 atoms): 51 to 297 s each on 8 vCPUs (AMD EPYC, Intel Xeon).", "r²SCAN+rVV10 points of a first look at a cluster (first steps chosen on PET-MAD-S v1.6.0, corrected to them), in the DFT code, 7 runs (78 atoms): 113 to 264 s each on 8 vCPUs (AMD EPYC, Intel Xeon).", "r²SCAN+rVV10 points of a first look at a cluster (first steps chosen on PET-OMat-S v1.0.0, corrected to them), in the DFT code, 7 runs (78 atoms): 71 to 400 s each on 8 vCPUs (AMD EPYC, Intel Xeon).", "r²SCAN+rVV10 points that relax a cluster (first steps chosen on PET-OMat-S v1.0.0, corrected to them), in the DFT code, 2 runs (78 atoms): 20 to 54 s each on 8 vCPUs (AMD EPYC, Intel Xeon).", "r²SCAN+rVV10 points that relax a cluster, in the DFT code (78 atoms): 1,582 s on 8 vCPUs (Intel Xeon).", "r²SCAN+rVV10 points that relax a cluster (first steps chosen on PET-MAD-S v1.6.0, corrected to them), in the DFT code, 3 runs (78 atoms): 56 to 172 s each on 8 vCPUs (AMD EPYC, Intel Xeon).", "r²SCAN+rVV10 points that relax a cluster, with the search for lower states (first steps chosen on PET-OMat-S v1.0.0, corrected to them), in the DFT code (78 atoms): 359 s on 16 vCPUs (Intel Xeon).", "r²SCAN+rVV10 points that relax a cluster, with the search for lower states (first steps chosen on PET-MAD-S v1.6.0, corrected to them), in the DFT code (78 atoms): 184 s on 16 vCPUs (AMD EPYC).", "search for a cluster's structures at the lone adatom's depth, on the learned potential PET-MAD-S v1.6.0, 2 runs (78 atoms): 196 to 249 s each on 16 vCPUs (AMD EPYC, Intel Xeon).", "search for a cluster's structures at the lone adatom's depth, on the learned potential PET-OMat-S v1.0.0, 2 runs (78 atoms): 141 to 198 s each on 16 vCPUs (AMD EPYC, Intel Xeon).", "r²SCAN+rVV10 points of a first look at a cluster (first steps chosen on PET-MAD-S v1.6.0, corrected to them), in the DFT code, 9 runs (78 atoms): 17 to 29 s each on one H100.", "r²SCAN+rVV10 points of a first look at a cluster (first steps chosen on PET-OMat-S v1.0.0, corrected to them), in the DFT code, 8 runs (78 atoms): 15 to 45 s each on one H100.", "r²SCAN+rVV10 points that relax a cluster (first steps chosen on PET-MAD-S v1.6.0, corrected to them), in the DFT code (78 atoms): 26 s on one H100.", "PBEsol points that relax a cluster, with the search for lower states (first steps chosen on PET-OMat-S v1.0.0, corrected to them), in the DFT code (78 atoms): 177 s on 16 vCPUs (Intel Xeon).", "rev-vdW-DF2 points that relax a cluster, with the search for lower states (first steps chosen on PET-OMat-S v1.0.0, corrected to them), in the DFT code (78 atoms): 111 s on 16 vCPUs (AMD EPYC).", "HSE06+D3(BJ) single point of a cluster on its slab, with the search for lower states, in the DFT code, 2 runs (78 atoms): 34 to 37 s each on one H200.", "r²SCAN+rVV10 single points of a cluster lifted off its slab, with the search for lower states, in the DFT code, 2 runs (6 atoms): 188 to 278 s each on 8 vCPUs (Intel Xeon).", "PBEsol points that relax a cluster, with the search for lower states (first steps chosen on PET-MAD-S v1.6.0, corrected to them), in the DFT code (78 atoms): 175 s on 16 vCPUs (AMD EPYC).", "rev-vdW-DF2 points that relax a cluster, with the search for lower states (first steps chosen on PET-MAD-S v1.6.0, corrected to them), in the DFT code (78 atoms): 211 s on 16 vCPUs (Intel Xeon)."]}